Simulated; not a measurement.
{"formula": "Lu(NO3)(OH)2", "space_group": "P2_1", "property": "Bader charges", "method": {"name": "r²SCAN+rVV10, with Bader's analysis of the density", "program": "our DFT code", "known_error": "In our tests on over 100 crystals, our DFT code's and VASP's mean charges of an element differed by 0.01 e in the median, and by about 0.3 e at most, in perchlorates, where our DFT code's match a calculation with all the electrons."}, "notes": ["Sites are numbered by element in the order of the structure's list, and are given only where an element's atoms differ by 0.05 e or more.", "A Bader charge is not an oxidation state: in a salt it's usually smaller, and in an alloy it also counts how the atoms share the space.", "Our own script averages the atoms' charges, and gives any maximum of the density on a bond between two like atoms of a non-metal or metalloid to those atoms.", "The remaining notes are on the crystal's structure and ground state.", "The gap in r²SCAN+rVV10 is typically 20 to 30% too narrow, by our tests."], "values": {"mean_charges_e": {"Lu": 2.28, "N": 0.91, "H": 0.6, "O": -0.88}, "charges_of_unlike_sites_e": {"O1": -1.32, "O2": -0.58, "O3": -0.5, "O4": -1.32, "O5": -0.66}, "mean_basin_volumes_Å3": {"Lu": 11.4, "N": 5.1, "H": 2.1, "O": 12.5}}, "structure": {"cell": {"a": 6.131, "b": 3.543, "c": 7.685, "beta": 95.65}, "sites": [["Lu", "2a", 0.2393, 0, 0.4121], ["N", "2a", 0.2781, 0.3493, 0.08], ["H", "2a", 0.0916, 0.0073, 0.7535], ["H", "2a", 0.3315, 0.4841, 0.6908], ["O", "2a", 0.017, 0.0103, 0.6366], ["O", "2a", 0.1455, 0.0866, 0.101], ["O", "2a", 0.311, 0.4693, 0.9369], ["O", "2a", 0.3763, 0.4934, 0.5739], ["O", "2a", 0.38, 0.4828, 0.2203]], "relaxed_in": "r²SCAN+rVV10", "starting_structure": "a guess, made by putting other elements into another crystal's structure, and relaxing or resizing it with learned potentials"}, "ground_state": {"method": "r²SCAN+rVV10", "program": "our DFT code", "energy_above_hull_meV_per_atom": 0, "magnetic_order": "none"}, "run_times": {"this_property": ["Our DFT code, r²SCAN+rVV10 single point with Bader charges (18 atoms, 240 k-points): 18 s on 16 vCPUs (Intel Xeon)."]}}